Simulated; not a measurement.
{"property": "segregation of a dopant, solute or vacancy to a planar fault", "host": "SiC", "host_structure": "4H", "fault": "double Shockley stacking fault (6,2) on (0 0 0 1)", "guest": "Tl on a site of Si, at a charge of −1", "series": ["Guests on sites of Si at the double Shockley stacking fault (6,2) on (0 0 0 1) in 4H-SiC"], "definition": "A segregation energy is that of the cell with the guest at a site, less that with it at the reference, 13.5 Å from the fault's middle. A negative one means that the fault binds the guest. The fault's numbers are Zhdanov's, counted towards the Si face. The cell has a uniform background of opposite charge, and no free carriers. The record is for this charge alone, which needn't be the stable one. The fault is polar: in r²SCAN an electron's potential energy steps by −0.258 eV across it, as the height rises towards the cation face. So a negative guest lies 0.258 eV higher anywhere below the fault, until free carriers screen the step. Its energies are shifted to count from the crystal on the other side, with the repeated cell's own field taken out. Every method takes r²SCAN's step, so they agree more than they otherwise would. The perfect crystal has two unlike sites, and the reference is the lower, which is hexagonal. Far from the fault the cubic one lies 0.087 eV higher in r²SCAN, and that much of such a site's energy isn't the fault's doing.", "method": "r²SCAN in VASP 6.6.1, with plane waves and PAW, in a fixed periodic cell of 288 sites, in which the faults lie 30 Å apart and the guest 10.7 Å from its images. The learned potential PET-MAD, which knows no charge, relaxed 24 starts, with the guest or its neighbours pushed off each site. r²SCAN relaxed every atom, from each ideal site, shaken and without symmetry. It took the PAW files C, Si and Tl_d, and our own optimiser moved the atoms. Any Bader charges are critic2's, on VASP's grid, and any moments are within the PAW spheres. The plane waves had a cutoff of 500 eV, with Gaussian smearing of 0.01 eV, and energies are taken to zero width. The k-mesh was 2×2×1, shifted off Γ. Each final structure was run with and without spin, unless it had closed shells and a gap of over 0.4 eV, and the lower state kept. HSE06 and PBEsol repeated the main sites as single points on r²SCAN's structures, at 500 and 500 eV. The structures were scaled by 1.001 for PBEsol, which brings the pure host to that functional's own volume. HSE06 began from r²SCAN's spin, at the one k-point (¼, ¼, ¼) and with a coarser grid for the orbitals, and its energies add r²SCAN's change from those to its own mesh and grid. There is no spin–orbit coupling, and no vibration or temperature. Neighbours are listed out to 2.30 Å, or to 1.22 times the nearest one's distance if that is more. The clean fault's and the perfect crystal's values are from smaller cells, with their own meshes and cutoffs. VASP's warning BRMIX is harmless where it comes from starting a charged cell with neutral atoms' densities.", "known_errors": "No segregation energy has been checked against a measurement. Wider or longer cells moved ten guests' energies by 0.003 eV (3%) on average, and at most by 0.019. A search with about three times the starts, and harder shakes, changed one of 32 cases drawn at random by over 0.01 eV: an interstitial H, by 0.08. None of those guests had a lone pair. Any checks and tests that are quoted were made in another program, our DFT code, on like cells. On 33 cases in semiconductors, the two programs' segregation energies differed on average by 0.005 eV (2%) in r²SCAN and 0.004 (2%) in HSE06, and at most by 0.04 of 1.5 eV.", "segregation_energy_on_the_site_nearest_the_fault's_middle_eV": {"r2SCAN": 0.21, "HSE06": 0.208, "PBEsol": 0.199}, "agreement": "The methods agree on the sign. They span 0.011, or 5% of their mean size.", "lowest_site_near_the_fault": {"height_ang": 4.08, "segregation_energy_eV": {"r2SCAN": 0.076, "HSE06": 0.069, "PBEsol": 0.068}}, "sites": [{"height_ang": -0.95, "segregation_energy_eV": {"r2SCAN": 0.21, "HSE06": 0.208, "PBEsol": 0.199}, "r2SCAN": {"without_the_guest": {"stacking": "cubic", "neighbours_ang": "3 C at 1.883, 1 C at 1.888"}, "neighbours_ang": "3 C at 2.162, 1 C at 2.171", "move_off_the_site_ang": 0.01, "bader_charge_e": 0.8, "gap_on_a_mesh_that_misses_the_band_edges_eV": 1.98}}, {"height_ang": 1.57, "segregation_energy_eV": {"r2SCAN": 0.142, "HSE06": 0.139, "PBEsol": 0.132}, "r2SCAN": {"without_the_guest": {"stacking": "cubic", "neighbours_ang": "3 C at 1.883, 1 C at 1.888"}, "neighbours_ang": "3 C at 2.161, 1 C at 2.172", "move_off_the_site_ang": 0.01, "bader_charge_e": 0.8, "gap_on_a_mesh_that_misses_the_band_edges_eV": 2.08}}, {"height_ang": -3.46, "segregation_energy_eV": {"r2SCAN": 0.277}, "r2SCAN": {"without_the_guest": {"stacking": "cubic", "neighbours_ang": "3 C at 1.883, 1 C at 1.888"}, "neighbours_ang": "3 C at 2.162, 1 C at 2.170", "move_off_the_site_ang": 0.01, "bader_charge_e": 0.8, "gap_on_a_mesh_that_misses_the_band_edges_eV": 1.82}}, {"height_ang": 4.08, "segregation_energy_eV": {"r2SCAN": 0.076, "HSE06": 0.069, "PBEsol": 0.068}, "r2SCAN": {"without_the_guest": {"stacking": "cubic", "neighbours_ang": "4 C at 1.884"}, "neighbours_ang": "3 C at 2.160, 1 C at 2.174", "move_off_the_site_ang": 0.0, "bader_charge_e": 0.8, "gap_on_a_mesh_that_misses_the_band_edges_eV": 2.03}}, {"height_ang": -13.53, "role": "the reference", "stands_at_eV": 0.258, "r2SCAN": {"without_the_guest": {"stacking": "hexagonal", "neighbours_ang": "3 C at 1.885, 1 C at 1.892"}, "neighbours_ang": "3 C at 2.163, 1 C at 2.171", "move_off_the_site_ang": 0.01, "bader_charge_e": 0.8, "gap_on_a_mesh_that_misses_the_band_edges_eV": 1.62}}, {"height_ang": 14.15, "segregation_energy_eV": {"r2SCAN": 0.087}, "r2SCAN": {"without_the_guest": {"stacking": "cubic", "neighbours_ang": "4 C at 1.883"}, "neighbours_ang": "1 C at 2.160, 3 C at 2.172", "move_off_the_site_ang": 0.04, "bader_charge_e": 0.8, "gap_on_a_mesh_that_misses_the_band_edges_eV": 1.67}}], "clean_fault_r2SCAN": {"energy_mJ_per_m2": -1.0, "expansion_along_the_normal_ang": -0.014, "volume_for_each_site_ang3": 10.31}, "perfect_crystal_r2SCAN": {"space_group": "P6_3mc (186)", "unstrained_cell_to_which_the_indices_refer": {"a_ang": 3.076, "b_ang": 3.076, "c_ang": 10.071, "alpha": 90.0, "beta": 90.0, "gamma": 120.0}, "bulk_modulus_at_fixed_shape_and_sites_GPa": 228, "unstrained_gap_on_its_own_denser_mesh_eV": 2.61}, "structures_r2SCAN": {"about": "The atoms are those nearest the guest, in Å from it, with z along the fault's normal.", "cell_ang": [[9.228, -5.328, 0.0], [0.0, 10.655, 0.0], [-1.538, 0.888, 30.199]], "at_a_height_of_-0.95_ang": ["Tl 0.000 0.000 0.000", "C 1.762 -1.017 -0.731", "C -1.762 -1.017 -0.731", "C 0.000 2.034 -0.731", "C 0.000 -0.001 2.171", "Si 1.541 2.708 -0.021", "Si -1.575 -2.688 -0.021", "Si 1.575 -2.688 -0.022", "Si -3.115 -0.020 -0.021", "Si -1.540 2.708 -0.021", "Si 3.115 -0.020 -0.022", "Si 1.546 0.892 2.557", "Si -1.546 0.892 2.557", "Si 0.000 -1.785 2.557", "Si 1.574 -0.909 -2.547", "Si -1.574 -0.909 -2.547", "Si 0.000 1.817 -2.547"], "at_the_reference": ["Tl 0.000 0.000 0.000", "C 0.000 2.034 -0.736", "C -1.762 -1.017 -0.736", "C 1.762 -1.017 -0.736", "C 0.000 0.000 2.171", "Si 1.536 2.710 -0.021", "Si 3.115 -0.025 -0.021", "Si -1.579 -2.685 -0.021", "Si 1.579 -2.685 -0.021", "Si -3.115 -0.025 -0.021", "Si -1.536 2.710 -0.021", "Si 1.546 -0.892 2.564", "Si 0.000 1.786 2.564", "Si -1.546 -0.893 2.564", "Si -1.573 -0.908 -2.550", "Si 0.000 1.817 -2.550", "Si 1.573 -0.908 -2.550"]}, "run_times": ["r²SCAN relaxation of the perfect crystal, in VASP (8 atoms): 614 s on 16 vCPUs (AMD EPYC).", "r²SCAN relaxation of a fault, with single points of it and of the perfect crystal, in VASP, 2 runs (24 to 40 atoms): 540 to 1,242 s each on 32 vCPUs (AMD EPYC).", "a search of a guest's sites and forms on the learned potential PET-MAD (288 atoms): 142 s on 16 vCPUs (AMD EPYC).", "r²SCAN runs of the wide cell without a guest, in VASP, 2 runs (288 atoms): 861 to 5,371 s each on 32 vCPUs (AMD EPYC, Intel Xeon).", "r²SCAN relaxation and single point of a guest at one site, in VASP, 6 runs (288 atoms): 4,288 to 7,201 s each on 32 vCPUs (AMD EPYC).", "HSE06 single points on r²SCAN's structures, in VASP, 4 runs (288 atoms): 2,328 to 4,085 s each on 32 vCPUs (AMD EPYC).", "PBEsol search for the perfect crystal's volume, in VASP (8 atoms): 41 s on 16 vCPUs (AMD EPYC).", "PBEsol single points on r²SCAN's structures, in VASP, 4 runs (288 atoms): 345 to 554 s each on 32 vCPUs (AMD EPYC)."]}